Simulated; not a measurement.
{"formula": "ThTa6Cl18", "space_group": "R-3", "property": "orbital make-up of the electronic states", "method": {"name": "r²SCAN+rVV10, with Löwdin's projections of the states", "program": "our DFT code", "known_error": "In our tests on 61 crystals, our DFT code and VASP agreed within 0.05 eV on a centre and 1 point on a share nine times in ten, but another choice of orbitals often changes a share by 10 to 60% of itself, and typically moves a centre by 0.1 eV, or by 0.3 for an early metal's d and 0.7 for a metal's p."}, "notes": ["Our DFT code projects the states on free atoms' orbitals, made orthogonal by Löwdin's method, and our own script averages over energy, so counts and shares are approximate.", "A shell's centre is the mean energy of the middle 80% of its filled states, over all its element's atoms, and its marks are the means around their 10% and 90% points. Its count includes its share of the bonds, so a formally empty shell has one too.", "The shares of the highest filled and the lowest empty state are means over any states that are degenerate with them. Those within 0.3 eV can differ, since a flatter band nearby can outweigh that state.", "In reality the 5f states of Th are much changed by spin–orbit coupling and by correlation, which are left out, so their figures are only a rough guide.", "The rest of the states lies in shells that aren't named, such as most elements' outer s, or in no orbital, as between the atoms. Most metals' empty p shells aren't projected on, so their neighbours' counts and shares take in part of that weight.", "The d shell of Th is wide enough to take in part of the neighbours' states, so its weight in the filled states can be too high.", "The f shell of Th is empty in the free atom, so its count is mixed in from other states, and its weight in the filled states depends much on the projection.", "r²SCAN puts the empty f levels of Th too low, so their share of the lowest empty states can be too high.", "These states are calculated without spin–orbit coupling, which would split Ta 5d, Th 5f and Th 6d.", "The remaining notes are on the crystal's structure and ground state.", "The gap of a halide in r²SCAN+rVV10 is typically 25 to 35% too narrow, by our tests.", "With spin–orbit coupling a gap in r²SCAN+rVV10 is usually too narrow, so it needn't be nearer the real one than the gap without."], "structure": {"cell": {"a": 9.312, "c": 25.565}, "sites": [["Th", "3a", 0, 0, 0], ["Ta", "18f", 0.0381, 0.1927, 0.5455], ["Cl", "18f", 0.0334, 0.2513, 0.9393], ["Cl", "18f", 0.0456, 0.231, 0.3905], ["Cl", "18f", 0.0582, 0.2491, 0.1672]], "relaxed_in": "r²SCAN+rVV10", "starting_structure": "a guess, made by putting other elements into another crystal's structure, and relaxing or resizing it with learned potentials"}, "values": {"filled_shells": {"Th 6d": {"electrons_per_atom": 1.9, "centre_eV": null, "lower_mark_eV": null, "upper_mark_eV": -3.9}, "Th 5f": {"electrons_per_atom": 0.6, "centre_eV": -4.14, "lower_mark_eV": -5.6, "upper_mark_eV": -3.2}, "Ta 5d": {"electrons_per_atom": 3.6, "centre_eV": -3.38, "lower_mark_eV": -6.5, "upper_mark_eV": -1.1}, "Cl 3p": {"electrons_per_atom": 5.3, "centre_eV": -4.81, "lower_mark_eV": -6.5, "upper_mark_eV": -3.4}}, "shares_within_0.3_eV_of_the_valence_band_top_percent": {"Ta 5d": 61, "Cl 3p": 34, "the rest": 5}, "shares_within_0.3_eV_of_the_conduction_band_bottom_percent": {"Ta 5d": 56, "Th 5f": 27, "Cl 3p": 12, "Th 6d": 1, "the rest": 4}, "shares_of_the_highest_filled_state_percent": {"Ta 5d": 61, "Cl 3p": 35, "the rest": 4}, "shares_of_the_lowest_empty_state_percent": {"Ta 5d": 63, "Cl 3p": 17, "Th 5f": 15, "the rest": 5}}, "ground_state": {"method": "r²SCAN+rVV10", "program": "our DFT code", "energy_above_hull_meV_per_atom": 0, "magnetic_order": "none"}, "notes_on_the_results": {"notes": ["Part of Th 6d lies far down, among the s bands, which pull its lower mark down to −16.8 eV, and can pull its centre too, which comes out at −6.71 eV, so neither is given as a value.", "Energies are from the valence-band top, and states are counted down to −12 eV, or −17 for Th 6d, Ta 5d and Cl 3p. A shell may have gaps between its marks, so its centre is a mean and needn't be a level. Weight in a distant band can pull a mark far out, and the centre too."]}, "run_times": {"this_property": ["Our DFT code, r²SCAN+rVV10 single point with density of states (25 atoms, 4×4×4 k-mesh, 8×8×8 k-mesh for the density of states): 2.4 min on 16 vCPUs (Intel Xeon)."]}}